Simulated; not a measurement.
{"property": "binding of a point defect to a dislocation", "host": "Cu", "host_structure": "fcc", "dislocation": "1/2⟨110⟩ edge dislocation", "burgers_vector": "1/2⟨110⟩, 2.52 Å long", "line": "⟨112⟩", "glide_plane": "{111}", "defect": "In in place of Cu", "series": ["Substitutes for Cu, and its vacancy, at the 1/2⟨110⟩ edge dislocation in Cu, by defect", "In in place of Cu at the dislocations of Cu, by dislocation", "Substitutional In at the 1/2⟨110⟩ edge dislocation in fcc elements, by host"], "definition": "The defect's energy in the perfect crystal less that at its best place found at the core, each over the same cell without it, so that a positive value means attraction. The defect is defined by the atoms added and removed, and may take any shape.", "cell": "A periodic cell of 744 atoms, 8.7 Å long along the line, has two straight dislocations of opposite sign. Each lies 22 Å from the nearest other, and the cell was strained to cancel its mean normal stresses across the line, which leaves shear stresses of up to 0.7 GPa. Like dislocations repeat every 39 Å on a glide plane, which makes a split or spread core narrower than a lone one. One dislocation takes the defect.", "method": "Plane-wave PAW DFT in our DFT code, at 0 K, with no vibrations or spin–orbit coupling. Every run has a cutoff of 330 eV (the middle of its fade, and below the program's default for many elements), with our DFT code's larger frozen core for Cu, and Gaussian smearing of 0.25 eV. PBEsol relaxed the structures, at its own lattice. The values in r²SCAN and RPBE are single points on those, scaled to each one's own volume. Each supercell's energy follows our DFT code's search for lower electronic states, magnetic ones included. The reference is a perfect supercell of 288 atoms with the same length along the line. Forces are under 0.02 eV/Å, with the atoms over 10 Å across the line from the defect held, on a 1×1×2 k-mesh that is shifted by a quarter step. Half-shifted meshes of 2×2×7 and 3×3×7 in the two cells, run from the same moments with no new search, change PBEsol's binding by +0.08 eV, which is added to each method's value. They also decide between places within 0.08 eV.", "search": "At the core the learned potential PET-MAD made 47 relaxations, from unlike sites and from random leaps. DFT relaxed 5 structures: the lowest of those and some sites picked for their strain or bonding. The perfect crystal was searched likewise, with 1 in DFT.", "known_errors": "This kind of calculation narrowly missed its check against measurements. r²SCAN gave 9 of 13 bindings within a factor of 1.5 (median error 18%), while H in Al, N in Fe, O in Ta and Ag in Al were 36 to 70% too weak. Differences between like cases had 13 of 16 signs right, but a median error of 53%, where 50% was allowed. That covers only the hosts Al, Fe, Ni, Cu, Ag, Ta and W. In a test with embedded-atom potentials, this cell bound a vacancy 16% more strongly in Al and 26% more strongly in Cu than a cell over twice as wide. In 5 DFT repeats, a line at least half as long again changed the binding by 0.015 eV (3%) on average. In 11 random cases, a search twice as wide and from another seed changed none by over 0.03 eV (3%). On nine bindings in Al, Cu, Mo and W, eight of them in smaller cells, r²SCAN in VASP differed by 0.012 eV (2%) on average, and by at most 0.035 eV (9%). On 27 in Al, Nb and Ta it differed by 0.029 eV (4%) on average, and most for Fe, whose moments differed too: by 0.12 eV (14%) in Ta, and by 0.23 eV in Nb, where our DFT code found no binding. In 58 tests of r²SCAN, PBEsol and RPBE on small cells, these settings gave forces within 0.5% of those at 600 eV with the default cores.", "binding_energy_eV": {"PBEsol": 0.44, "r²SCAN": 0.44, "RPBE": 0.38}, "agreement": "All find attraction. They span 0.06 eV, or 14% of their mean size.", "by_place": {"about": "PBEsol's binding at each unlike place that it relaxed, on the relaxations' mesh, plus the finer meshes' change of the best place's binding. So the other rows can be 0.1 eV off.", "columns": ["x from the core's middle (Å)", "y", "the clean site's volume (% over the crystal's)", "nearest atoms", "binding (eV)"], "rows": [[4.1, 1.3, 5.9, "13 Cu at 2.56–3.00 Å", 0.44], [-5.3, 1.3, 5.8, "13 Cu at 2.56–2.94 Å", 0.44], [15.9, -0.4, 0.0, "12 Cu at 2.60–2.61 Å", -0.01, "between the dislocations"], [4.8, -0.7, -2.5, "13 Cu at 2.50–3.12 Å", -0.21], [-4.8, -2.9, -2.6, "12 Cu at 2.53–2.64 Å", -0.26]]}, "structures_in_PBEsol": {"about": "Of the main states. Atoms are given in Å from the guest, with z along the line, and at the core y normal to {111}. The crystal's nearest neighbours are 2.52 Å apart. A Löwdin charge depends on its basis, and suits only a comparison of the two places.", "clean_core": {"atoms_unlike_the_crystal's_by_common_neighbour_analysis_in_4.36_ang_of_line": {"bcc": 2, "hcp": 10, "other": 8}}, "at_the_core": {"ang_from_the_core's_middle": 4.3, "side": "away from the extra half-plane (stretched)", "clean_site's_Voronoi_volume_percent_over_the_crystal's": 5.9, "nearest_atoms": "13 Cu at 2.56–3.00 Å", "ang_off_its_site": 0.01, "host_atoms_that_moved_over_0.3_bonds": 0, "Lowdin_charge_e": -1.44, "moment_added_to_the_cell_muB": 0.0, "atoms": ["In 0.00 0.00 0.00", "Cu -0.48 -2.21 -1.19", "Cu 0.76 -2.19 1.14", "Cu 1.37 2.12 0.59", "Cu -1.45 2.07 0.64", "Cu 1.46 0.01 2.18", "Cu -1.40 -0.02 -2.22", "Cu -0.02 2.05 -1.65", "Cu -1.46 -0.01 2.29", "Cu 1.46 0.03 -2.32", "Cu -2.79 0.00 0.06", "Cu 2.80 0.08 -0.12", "Cu -1.65 -2.11 0.97", "Cu 1.93 -2.07 -1.01", "Cu -0.03 2.00 2.75", "Cu -2.71 2.00 -1.57", "Cu 2.63 2.11 -1.64", "Cu -2.86 -2.08 -1.26"]}, "in_the_perfect_crystal": {"nearest_atoms": "12 Cu at 2.60–2.61 Å", "ang_off_its_site": 0.0, "host_atoms_that_moved_over_0.3_bonds": 0, "Lowdin_charge_e": -1.47, "moment_added_to_the_cell_muB": 0.0, "atoms": ["In 0.00 0.00 0.00", "Cu -1.31 0.00 -2.25", "Cu 1.31 0.00 2.25", "Cu 1.31 0.00 -2.25", "Cu -1.31 0.00 2.25", "Cu 1.31 2.13 0.74", "Cu -1.31 -2.13 -0.74", "Cu -1.31 2.13 0.74", "Cu 1.31 -2.13 -0.74", "Cu -2.61 0.00 0.00", "Cu 0.00 2.13 -1.51", "Cu 0.00 -2.13 1.51", "Cu 2.61 0.00 0.00", "Cu 0.00 -2.07 -2.89", "Cu 0.00 2.07 2.89", "Cu 2.53 -2.06 1.46", "Cu -2.53 2.06 -1.46", "Cu 2.53 2.06 -1.46", "Cu -2.53 -2.06 1.46"]}}, "run_times": ["PBEsol relaxation of the host alone in the dipole's cell, with a search for lower electronic states, in our DFT code (744 atoms): 177 s on one H200.", "a search of a defect's sites and shapes, with the learned potential PET-MAD, 2 runs (288 to 744 atoms): 97 to 180 s each on 16 vCPUs (AMD EPYC).", "PBEsol relaxation of the defect in the dipole's cell, with a search for lower electronic states, in our DFT code, 5 runs (744 atoms): 168 to 179 s each on one H100.", "PBEsol single point of the host alone in the dipole's cell, on a finer mesh, in our DFT code (744 atoms): 81 s on one H200.", "PBEsol single point of the defect in the dipole's cell, on a finer mesh, in our DFT code (744 atoms): 106 s on one H100.", "PBEsol single point of the defect in the dipole's cell, on a finer mesh, in our DFT code (744 atoms): 79 s on one H200.", "r²SCAN single point of the defect in the dipole's cell, with a search for lower electronic states, in our DFT code (744 atoms): 254 s on one H200.", "r²SCAN single point of the host alone in the dipole's cell, with a search for lower electronic states, in our DFT code (744 atoms): 252 s on one H200.", "RPBE single point of the defect in the dipole's cell, with a search for lower electronic states, in our DFT code (744 atoms): 148 s on one H200.", "RPBE single point of the host alone in the dipole's cell, with a search for lower electronic states, in our DFT code (744 atoms): 149 s on one H200.", "PBEsol relaxation of the host alone in the perfect supercell, with a search for lower electronic states, in our DFT code (288 atoms): 675 s on 16 vCPUs (AMD EPYC).", "PBEsol relaxation of the defect in the perfect supercell, with a search for lower electronic states, in our DFT code (288 atoms): 1,194 s on 16 vCPUs (AMD EPYC).", "PBEsol single point of the host alone in the perfect supercell, on a finer mesh, in our DFT code (288 atoms): 26 s on one H200.", "PBEsol single point of the defect in the perfect supercell, on a finer mesh, in our DFT code (288 atoms): 23 s on one H200.", "r²SCAN single point of the defect in the perfect supercell, with a search for lower electronic states, in our DFT code (288 atoms): 1,815 s on 16 vCPUs (AMD EPYC).", "r²SCAN single point of the host alone in the perfect supercell, with a search for lower electronic states, in our DFT code (288 atoms): 1,146 s on 16 vCPUs (AMD EPYC).", "RPBE single point of the defect in the perfect supercell, with a search for lower electronic states, in our DFT code (288 atoms): 1,037 s on 16 vCPUs (AMD EPYC).", "RPBE single point of the host alone in the perfect supercell, with a search for lower electronic states, in our DFT code (288 atoms): 707 s on 16 vCPUs (AMD EPYC)."]}